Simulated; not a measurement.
{"formula": "Pt2ZnIn", "space_group": "P4/mmm", "property": "Bader charges", "method": {"name": "r²SCAN, with Bader's analysis of the density", "program": "our DFT code", "known_error": "In our tests on over 100 crystals, our DFT code's and VASP's mean charges of an element differed by 0.01 e in the median, and by about 0.3 e at most, in perchlorates, where our DFT code's match a calculation with all the electrons."}, "notes": ["A Bader charge is not an oxidation state: in a salt it's usually smaller, and in an alloy it also counts how the atoms share the space.", "Our own script averages the atoms' charges, and gives any maximum of the density on a bond between two like atoms of a non-metal or metalloid to those atoms.", "Electrons between the atoms, as in an electride, count as an atom's unless the density has a maximum there.", "The values leave out spin–orbit coupling."], "structure": {"cell": {"a": 2.963, "c": 7.206}, "sites": [["Pt", "2g", 0, 0, 0.2288], ["Zn", "1c", 0.5, 0.5, 0], ["In", "1d", 0.5, 0.5, 0.5]], "relaxed_in": "r²SCAN", "starting_structure": "a guess, made by putting other elements into a known structure and scaling its cell"}, "values": {"mean_charges_e": {"Pt": -0.77, "Zn": 0.67, "In": 0.86}, "mean_basin_volumes_Å3": {"Pt": 19.3, "Zn": 10.2, "In": 14.4}}, "ground_state": {"method": "r²SCAN", "program": "our DFT code", "energy_above_hull_meV_per_atom": 107, "magnetic_order": "none"}, "run_times": {"this_property": ["Our DFT code, r²SCAN single point with Bader charges (4 atoms, 3,388 k-points): 17 s on 4 vCPUs (AMD EPYC)."]}}